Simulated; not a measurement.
{"formula": "ScMnGa4", "space_group": "Pmma", "property": "altermagnetism and spin splitting", "method": {"name": "r²SCAN", "program": "dft", "known_error": "Its classing of a given order agreed with a second analysis for all 137 antiferromagnets in our tests, so it is as sure as the calculated order and structure."}, "notes": ["These values belong to the calculated collinear order, which may well not be the real one, and another order would have others.", "The remaining notes are on the crystal's structure and ground state.", "r²SCAN can give a metal moments that are too large, or that the real one lacks, and can choose the wrong order."], "values": {"is_altermagnet": false, "largest_spin_moment_within_a_sphere_μB": 3.59}, "structure": {"cell": {"a": 5.637, "b": 3.977, "c": 8.656}, "sites": [["Sc", "2e", 0.25, 0, 0.1635], ["Mn", "2e", 0.25, 0, 0.5311], ["Ga", "2b", 0, 0.5, 0], ["Ga", "2e", 0.25, 0, 0.8306], ["Ga", "4j", 0.0112, 0.5, 0.3473]], "relaxed_in": "r²SCAN", "starting_structure": "a guess, made by putting other elements into a known structure and scaling its cell"}, "ground_state": {"method": "r²SCAN", "program": "dft", "energy_above_hull_meV_per_atom": 31, "magnetic_order": "antiferromagnetic"}, "notes_on_the_results": {"notes": ["In the calculated order, spins are parallel out to 2.87 Å, and opposed in all of the Mn–Mn pairs at 3.98 Å and in all at 4.90 Å. The real crystal's pattern can be another.", "It isn't an altermagnet, since a translation takes one spin's atoms to the other's, which makes the two spins' bands the same at every k-point. None of the orders that were searched is one.", "The remaining notes are on the crystal's structure and ground state.", "The crystal's relaxation began in space group Cmcm with 12 atoms in the primitive cell, and didn't keep that symmetry."]}}